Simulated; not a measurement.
{"material": "P6₃/mmc InGaO₃(11-20) on F-43m ZnSe(110)", "family": "junctions of semiconductors and insulators", "design": {"substrate": "ZnSe", "film": "InGaO3", "fit": 1}, "method": "One abrupt interface between two stoichiometric slabs in vacuum, at 0 K, with the film strained to the substrate. Each crystal was relaxed beforehand in r²SCAN+rVV10 in VASP. The learned potential PET-MAD ranked its faces and endings, and with D3 chose the arrangement, and but for a ferromagnet set the film's thinning and inner displacements and each slab's far face, which DFT holds as they are. r²SCAN+rVV10 in our DFT code (PAW, 480 eV, dipole correction) relaxed up to 6 Å on each side of the interface, and the same atoms of each slab alone, for up to three pairs of endings. The values are those of the pair with the highest work of separation less what its two cuts cost in the potential. Band edges are those of the unstrained bulk crystals in HSE06, plus any spin–orbit shift from r²SCAN in VASP, lined up by the atoms' potentials in each slab's middle, and followed to the interface along any field there.", "check_against_measurements": {"summary": "The valence offsets were compared with published measurements on 103 pairs, whatever face was measured, and the conduction offsets on 40, many of them derived from measured gaps. They were 0.91 and 0.93 eV off (root mean square). Half of the valence offsets were within 0.38 eV, but 19 missed by over 1 eV, and the worst by 3.9 eV. Sorted afterwards, those with a face that is said to be made neutral by a partly filled plane, or with a warning of a field, did no better than predicting no change, and those with a gap of over 6 eV were about 1.2 eV off. The work and the dipole are unchecked. About a fifth of the library was added after this comparison: most of its magnets, ordered alloys and semimetals, every crystal of over 24 atoms, and those with Pr, Nd or a noble gas.", "properties": {"valence offset": {"bar": "missed, with a mean error in a change of 0.92 eV, against a bar of 0.35 and 1.76 for predicting no change", "least_change_taken_as_resolved": "0.95 eV"}, "conduction offset": {"bar": "missed, with a mean error in a change of 0.70 eV, against a bar of 0.35 and 1.42 for predicting no change", "least_change_taken_as_resolved": "0.95 eV"}}}, "known_limit": "Our DFT code often warns that a k-mesh, which is shifted off Γ, lacks the crystal's symmetry. For 107 bulk crystals with that warning, the HSE06 gaps were within 0.1 eV of VASP's. Its effect on the slabs is untested.", "warnings": ["Nothing tests whether the two crystals would react, or whether this interface could be grown. Other faces, endings or oxygen contents can give very different values."], "caution": "Some of these results are doubtful; see the notes after them.", "substrate": {"formula": "ZnSe", "space_group": "F-43m", "lattice_lengths_A": [5.645, 5.645, 5.645], "face": "(110)", "cells_in_the_ending": 1, "outer_planes_before_relaxing": "ZnSe, ZnSe at 2.0 Å", "hse06_gap_eV": 2.34, "spin_orbit_coupling_included": true, "bare_ionisation_energy_eV": 6.18, "bare_electron_affinity_eV": 3.84}, "film": {"formula": "InGaO3", "space_group": "P6_3/mmc", "lattice_lengths_A": [3.322, 3.322, 12.027], "face": "(11-20)", "cells_in_the_ending": 1, "outer_planes_before_relaxing": "In₂Ga₂O₆, In₂Ga₂O₆ at 1.7 Å", "hse06_gap_eV": 3.3, "spin_orbit_coupling_included": true, "bare_ionisation_energy_eV": 7.21, "bare_electron_affinity_eV": 3.91}, "fit": "1 cell of InGaO₃(11-20) on 3 of ZnSe(110), with [1-100] along [001], in 67.6 Å² and 170 atoms; the film is strained by −0.4% and −1.9% in the plane and +1.4% along its normal", "values": {"valence_offset_eV": -2.09, "conduction_offset_eV": -1.14, "work_of_separation_J_per_m2": 0.82, "shortest_distance_across_A": 1.94, "interface_dipole_eV": -1.07, "alignment": "staggered (type II), with the lower conduction edge in InGaO₃ and the higher valence edge in ZnSe"}, "standard_errors": {}, "definitions": {"valence_offset_eV": "The film's valence edge less the substrate's.", "conduction_offset_eV": "The film's conduction edge less the substrate's.", "work_of_separation_J_per_m2": "The energy to part the interface into two relaxed slabs, with the film still strained.", "shortest_distance_across_A": "The shortest distance between an atom of the substrate and one of the film.", "interface_dipole_eV": "How far joining raises the film's levels against the substrate's, from where a common vacuum level puts them."}, "search": ["the learned potential PET-MAD, with D3's dispersion, relaxed 32 placings, and has a work of separation of 0.83 J/m² for this one", "ZnSe ends, before relaxing and in one cell of its face, in ZnSe, ZnSe at 2.0 Å", "InGaO₃ ends, before relaxing and in one cell of its face, in In₂Ga₂O₆, In₂Ga₂O₆ at 1.7 Å"], "other_endings": [], "bonding": "shortest distance across 1.94 Å (O–Zn, the film's atom first); contacts within 1.17 times their covalent radii and 0.7 Å of both atoms' shortest: O–Zn 4.4 per nm² at 1.94–2.05 Å, In–Se 3.0 per nm² at 2.61–2.64 Å", "structure": {"cell_A": [[0.0, 5.645, 0.0], [-11.974, 0.0, 0.0], [0.0, 0.0, 50.4]], "symbols": "Zn Se Zn Se Zn Se Zn Se Zn Se Zn Se Zn Se Zn Se Zn Se Zn Se Zn Se Zn Se Zn Se Zn Se Zn Se Zn Se Zn Se Zn Se Zn Se Zn Se Zn Se Zn Se Zn Se Zn Se Zn Se Zn Se Zn Se Zn Se Zn Se Zn Se In In Ga Ga O O O O O O In In Ga Ga O O O O O O In In Ga Ga O O O O O O In In Ga Ga O O O O O O In In Ga Ga O O O O O O In In Ga Ga O O O O O O In In Ga Ga O O O O O O In In Ga Ga O O O O O O In In Ga Ga O O O O O O In In Ga Ga O O O O O O In In Ga Ga O O O O O O", "substrate_atoms": 60, "positions_from_the_learned_potential_A": [[-5.99, 3.24, 7.17], [-3.99, 4.36, 6.54], [-7.98, 5.63, 8.61], [-5.99, 1.41, 8.71], [-5.99, 2.83, 10.71], [-7.98, 4.25, 10.66], [-7.98, 0.0, 12.68], [-5.99, 1.41, 12.68], [-5.99, 2.82, 14.67], [-7.98, 4.23, 14.67], [-7.98, 0.0, 16.67], [-5.99, 1.41, 16.67], [-5.99, 2.82, 18.66], [-7.98, 4.23, 18.66], [-7.97, 5.55, 20.77], [-6.02, 1.42, 20.68], [-6.05, 2.92, 22.63], [-8.0, 4.33, 22.89], [-8.1, 1.19, 25.37], [-5.87, 1.32, 24.53], [-2.0, 3.24, 7.17], [-0.0, 4.36, 6.54], [-3.99, 5.63, 8.61], [-2.0, 1.41, 8.71], [-1.99, 2.83, 10.71], [-3.99, 4.25, 10.66], [-3.99, 0.0, 12.68], [-2.0, 1.41, 12.68], [-2.0, 2.82, 14.67], [-3.99, 4.23, 14.67], [-3.99, 0.0, 16.67], [-2.0, 1.41, 16.67], [-2.0, 2.82, 18.66], [-3.99, 4.23, 18.66], [-4.04, 5.64, 20.69], [-2.02, 1.35, 20.55], [-2.01, 2.8, 22.46], [-3.98, 4.22, 22.69], [-3.8, 5.61, 24.69], [-2.01, 1.56, 24.46], [-9.98, 3.24, 7.17], [-7.99, 4.36, 6.54], [-11.97, 5.63, 8.61], [-9.98, 1.41, 8.71], [-9.98, 2.83, 10.71], [-11.97, 4.25, 10.66], [0.0, 0.0, 12.68], [-9.98, 1.41, 12.68], [-9.98, 2.82, 14.67], [0.0, 4.23, 14.67], [0.0, 0.0, 16.67], [-9.98, 1.41, 16.67], [-9.98, 2.82, 18.66], [0.0, 4.23, 18.66], [-11.94, 0.05, 20.61], [-9.93, 1.41, 20.66], [-9.9, 2.91, 22.6], [-0.0, 4.18, 22.49], [-0.28, 5.54, 24.41], [-10.3, 1.49, 24.65], [-4.26, 2.11, 43.67], [-10.24, 2.03, 43.67], [-1.58, 0.54, 43.59], [-7.56, 3.61, 43.59], [-1.94, 2.35, 43.76], [-7.93, 1.8, 43.76], [-3.45, 0.19, 43.86], [-5.68, 3.68, 43.84], [-9.43, 3.96, 43.86], [-11.67, 0.46, 43.83], [-4.69, 4.9, 42.21], [-10.68, 4.89, 42.21], [-1.6, 3.15, 42.1], [-7.59, 1.0, 42.1], [-1.51, 5.03, 42.08], [-7.5, 4.76, 42.08], [-3.57, 3.15, 41.93], [-5.62, 1.15, 42.2], [-9.56, 1.0, 41.93], [-11.61, 3.0, 42.2], [-4.67, 2.08, 40.4], [-10.66, 2.06, 40.41], [-1.64, 0.25, 40.39], [-7.62, 3.9, 40.39], [-1.55, 2.16, 40.44], [-7.54, 1.99, 40.44], [-3.58, 0.22, 40.46], [-5.67, 3.98, 40.4], [-9.57, 3.92, 40.45], [-11.66, 0.16, 40.4], [-4.62, 4.9, 38.74], [-10.6, 4.9, 38.74], [-1.62, 3.03, 38.74], [-7.61, 1.12, 38.74], [-1.62, 4.93, 38.74], [-7.61, 4.86, 38.74], [-3.57, 3.02, 38.74], [-5.66, 1.13, 38.74], [-9.56, 1.16, 38.74], [-11.65, 2.99, 38.74], [-4.62, 2.07, 37.06], [-10.6, 2.07, 37.06], [-1.62, 0.21, 37.06], [-7.61, 3.94, 37.06], [-1.62, 2.11, 37.06], [-7.61, 2.04, 37.06], [-3.57, 0.2, 37.06], [-5.66, 3.95, 37.06], [-9.56, 3.98, 37.06], [-11.65, 0.17, 37.06], [-4.62, 4.9, 35.37], [-10.6, 4.9, 35.37], [-1.62, 3.03, 35.38], [-7.61, 1.12, 35.37], [-1.62, 4.93, 35.38], [-7.61, 4.86, 35.37], [-3.57, 3.02, 35.38], [-5.66, 1.13, 35.37], [-9.56, 1.16, 35.37], [-11.65, 2.99, 35.37], [-4.62, 2.07, 33.69], [-10.6, 2.07, 33.69], [-1.62, 0.21, 33.69], [-7.61, 3.94, 33.69], [-1.62, 2.11, 33.69], [-7.61, 2.04, 33.69], [-3.57, 0.2, 33.69], [-5.66, 3.95, 33.69], [-9.56, 3.98, 33.69], [-11.65, 0.17, 33.69], [-4.62, 4.9, 32.01], [-10.6, 4.9, 32.01], [-1.62, 3.03, 32.01], [-7.61, 1.12, 32.01], [-1.62, 4.93, 32.01], [-7.61, 4.86, 32.01], [-3.57, 3.02, 32.01], [-5.66, 1.13, 32.01], [-9.56, 1.16, 32.01], [-11.65, 2.99, 32.01], [-4.61, 2.04, 30.3], [-10.66, 2.1, 30.29], [-1.62, 0.19, 30.33], [-7.56, 3.9, 30.41], [-1.64, 2.11, 30.33], [-7.54, 2.02, 30.34], [-3.59, 0.18, 30.3], [-5.61, 3.94, 30.26], [-9.52, 3.91, 30.43], [-11.65, 0.18, 30.28], [-4.55, 4.85, 28.53], [-10.28, 4.96, 28.74], [-1.62, 2.97, 28.66], [-7.67, 1.09, 28.72], [-1.81, 4.85, 28.7], [-7.76, 4.84, 28.78], [-3.6, 2.88, 28.38], [-5.68, 1.04, 28.63], [-9.59, 1.23, 28.66], [-11.58, 3.32, 28.67], [-4.98, 2.06, 26.9], [-11.3, 2.92, 26.6], [-1.72, 0.08, 27.05], [-7.7, 3.82, 27.18], [-1.03, 1.73, 27.38], [-7.59, 1.95, 27.06], [-3.58, 0.1, 26.71], [-5.87, 4.02, 26.94], [-9.48, 4.2, 26.82], [-0.53, 4.64, 26.11]], "relaxed_positions_A": [[-5.99, 3.24, 7.17], [-3.99, 4.36, 6.54], [-7.98, 5.63, 8.61], [-5.99, 1.41, 8.71], [-5.99, 2.83, 10.71], [-7.98, 4.25, 10.66], [-7.98, 0.0, 12.68], [-5.99, 1.41, 12.68], [-5.99, 2.82, 14.67], [-7.98, 4.23, 14.67], [-7.98, 0.0, 16.67], [-5.99, 1.41, 16.67], [-5.99, 2.82, 18.66], [-7.98, 4.23, 18.66], [-7.97, 5.55, 20.76], [-6.02, 1.42, 20.68], [-6.06, 2.94, 22.62], [-8.0, 4.34, 22.89], [-8.09, 1.14, 25.37], [-5.86, 1.31, 24.53], [-2.0, 3.24, 7.17], [-0.0, 4.36, 6.54], [-3.99, 5.63, 8.61], [-2.0, 1.41, 8.71], [-1.99, 2.83, 10.71], [-3.99, 4.25, 10.66], [-3.99, 0.0, 12.68], [-2.0, 1.41, 12.68], [-2.0, 2.82, 14.67], [-3.99, 4.23, 14.67], [-3.99, 0.0, 16.67], [-2.0, 1.41, 16.67], [-2.0, 2.82, 18.66], [-3.99, 4.23, 18.66], [-4.04, 5.64, 20.68], [-2.02, 1.35, 20.56], [-2.01, 2.8, 22.46], [-3.98, 4.22, 22.69], [-3.79, 5.61, 24.68], [-2.0, 1.58, 24.49], [-9.98, 3.24, 7.17], [-7.99, 4.36, 6.54], [-11.97, 5.63, 8.61], [-9.98, 1.41, 8.71], [-9.98, 2.83, 10.71], [-11.97, 4.25, 10.66], [0.0, 0.0, 12.68], [-9.98, 1.41, 12.68], [-9.98, 2.82, 14.67], [0.0, 4.23, 14.67], [0.0, 0.0, 16.67], [-9.98, 1.41, 16.67], [-9.98, 2.82, 18.66], [0.0, 4.23, 18.66], [-11.94, 0.05, 20.6], [-9.93, 1.41, 20.67], [-9.9, 2.91, 22.6], [-0.01, 4.19, 22.5], [-0.27, 5.53, 24.43], [-10.29, 1.47, 24.66], [-4.26, 2.12, 43.67], [-10.24, 2.04, 43.67], [-1.57, 0.54, 43.59], [-7.56, 3.61, 43.59], [-1.94, 2.35, 43.75], [-7.93, 1.8, 43.76], [-3.45, 0.19, 43.86], [-5.68, 3.69, 43.83], [-9.43, 3.96, 43.86], [-11.67, 0.47, 43.83], [-4.69, 4.91, 42.21], [-10.68, 4.89, 42.21], [-1.6, 3.15, 42.1], [-7.59, 1.01, 42.1], [-1.51, 5.04, 42.08], [-7.5, 4.77, 42.08], [-3.57, 3.15, 41.93], [-5.62, 1.15, 42.2], [-9.56, 1.0, 41.93], [-11.61, 3.0, 42.2], [-4.67, 2.09, 40.4], [-10.66, 2.07, 40.4], [-1.64, 0.26, 40.38], [-7.62, 3.9, 40.38], [-1.55, 2.16, 40.44], [-7.54, 1.99, 40.44], [-3.58, 0.23, 40.45], [-5.67, 3.99, 40.4], [-9.57, 3.93, 40.45], [-11.66, 0.17, 40.39], [-4.62, 4.9, 38.74], [-10.6, 4.9, 38.74], [-1.62, 3.03, 38.74], [-7.61, 1.12, 38.74], [-1.62, 4.94, 38.74], [-7.61, 4.87, 38.74], [-3.57, 3.02, 38.74], [-5.66, 1.14, 38.74], [-9.56, 1.16, 38.74], [-11.64, 3.0, 38.74], [-4.62, 2.08, 37.06], [-10.6, 2.08, 37.06], [-1.62, 0.21, 37.06], [-7.61, 3.95, 37.06], [-1.62, 2.11, 37.06], [-7.61, 2.04, 37.06], [-3.57, 0.2, 37.06], [-5.66, 3.96, 37.06], [-9.56, 3.99, 37.06], [-11.64, 0.17, 37.06], [-4.62, 4.9, 35.37], [-10.6, 4.9, 35.37], [-1.62, 3.03, 35.37], [-7.61, 1.12, 35.37], [-1.62, 4.94, 35.37], [-7.61, 4.87, 35.37], [-3.57, 3.02, 35.37], [-5.66, 1.14, 35.37], [-9.56, 1.16, 35.37], [-11.64, 3.0, 35.37], [-4.62, 2.08, 33.69], [-10.6, 2.08, 33.69], [-1.62, 0.21, 33.69], [-7.61, 3.95, 33.69], [-1.62, 2.11, 33.69], [-7.61, 2.04, 33.69], [-3.57, 0.2, 33.69], [-5.66, 3.96, 33.69], [-9.56, 3.99, 33.69], [-11.64, 0.17, 33.69], [-4.62, 4.9, 32.01], [-10.6, 4.9, 32.0], [-1.62, 3.03, 32.01], [-7.61, 1.12, 32.0], [-1.62, 4.94, 32.01], [-7.61, 4.87, 32.0], [-3.57, 3.02, 32.01], [-5.66, 1.14, 32.01], [-9.56, 1.16, 32.01], [-11.64, 3.0, 32.0], [-4.61, 2.05, 30.29], [-10.66, 2.1, 30.28], [-1.62, 0.19, 30.33], [-7.56, 3.9, 30.4], [-1.64, 2.11, 30.33], [-7.54, 2.03, 30.34], [-3.59, 0.18, 30.3], [-5.61, 3.94, 30.26], [-9.52, 3.92, 30.43], [-11.65, 0.19, 30.29], [-4.55, 4.85, 28.52], [-10.29, 4.96, 28.72], [-1.62, 2.96, 28.66], [-7.67, 1.09, 28.71], [-1.82, 4.84, 28.72], [-7.76, 4.84, 28.78], [-3.59, 2.87, 28.39], [-5.68, 1.04, 28.63], [-9.59, 1.24, 28.66], [-11.58, 3.32, 28.68], [-4.97, 2.05, 26.9], [-11.29, 2.9, 26.61], [-1.72, 0.06, 27.05], [-7.7, 3.81, 27.18], [-1.01, 1.71, 27.41], [-7.58, 1.95, 27.05], [-3.58, 0.09, 26.72], [-5.87, 4.01, 26.97], [-9.48, 4.19, 26.83], [-0.52, 4.62, 26.13]], "largest_force_eV_per_A": 0.038}, "notes_on_the_results": {"warnings": ["The interface has rearranged, moving an atom of Zn in ZnSe by 1.4 Å and an atom of O in InGaO₃ by 1.7 Å. The work includes that, and another search could end elsewhere."]}, "run_times": ["structure search with the learned potential PET-MAD and D3 (170 atoms): 561 s on 16 vCPUs (AMD EPYC).", "r²SCAN+rVV10 potentials and edges of a bulk crystal in our DFT code, 2 runs (2 to 10 atoms): 5 to 6 s each on 16 vCPUs (AMD EPYC, Intel Xeon).", "HSE06 band edges of a bulk crystal in our DFT code, 2 runs (2 to 10 atoms): 6 to 8 s each on 16 vCPUs (AMD EPYC).", "r²SCAN+rVV10 relaxation of a slab in our DFT code, 3 runs (60 to 170 atoms): 35 to 560 s each on 16 vCPUs (AMD EPYC).", "r²SCAN+rVV10 single point of a slab in our DFT code, 3 runs (60 to 170 atoms): 104 to 257 s each on 16 vCPUs (AMD EPYC, Intel Xeon)."]}